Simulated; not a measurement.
{"reaction": "Ru(chd)(CO)2 + Si2H6 → Ru(SiH3)2(chd)(CO)2", "what": "Oxidative addition in the gas: the metal inserts into the Si–SiH3 bond of Si2H6.", "abbreviations": {"chd": "1,3-cyclohexadiene, C6H8"}, "about": "One reaction of two uncharged molecules in the gas. The first is a precursor for atomic layer or chemical vapour deposition, a fragment of one or the product of its earlier exchanges, and the other a co-reactant, etchant, by-product or radical that it may meet. Such reactions run where doses overlap, and are only analogues of those on a surface. The reaction was listed by rule, so the same pair may react faster in another way, and its molecules may never have been made. Each is taken as a monomer, though some, such as BH3 and many of Al's, dimerise. Formulas show which atoms are joined, and no multiple bonds.", "method": {"program": "PySCF 2.15.1, in Gaussian basis sets with density fitting. Elements beyond Kr have scalar-relativistic core potentials, and lighter ones no relativity.", "search": "The learned potential OrbMol-v2 searched each molecule's shapes, conformers and spins. It sought the path from random guesses with the bonds half made, and by drawing the free molecules together, and followed each saddle down on both sides. Isomers of one complex are taken to interconvert freely.", "structures": "The lowest few forms of each molecule and the lowest path's saddles were relaxed in ωB97X-D3(BJ), in def2-TZVP with def2-SVP on C and H. So were that path's intermediates, and the reactants' complex and the deepest one where the potential binds them by over 34 kJ/mol, in one whole spin. That functional also gave the harmonic vibrations (by finite differences), the dipoles, the Mayer bond orders and the Hirshfeld charges, whose free atoms are spherical, spin-restricted Hartree–Fock ones.", "energies": "Single points on those structures in def2-TZVPD, with no counterpoise correction. ωB97M-V is the main method, and each molecule has the spin that is lowest in it. Open shells are unrestricted, and so is a singlet saddle, pair's complex or molecule with a partly filled d shell, where ωB97X-D3(BJ) finds that lower. Those states were tested for stability only in that functional, from which the others start. The d⁰ molecules of Cr, Ru and Os were tested too, unless a doubt says otherwise, but are taken as open shells only where all four functionals prefer that by 8 kJ/mol or more, since exact exchange favours it. Other singlet molecules are restricted and untested. r²SCAN has no exact exchange, and usually puts barriers too low. Spin–orbit coupling is left out, but for the levels of free O, OH and halogen atoms, which are from separate first-order PBE0 runs in our DFT code.", "thermal_terms": "Ideal gases at 1 bar, of rigid rotors with unscaled harmonic vibrations, each in one conformer. The entropy of modes under about 100 cm⁻¹ is damped by Grimme's formula. All the methods share these terms.", "rates": "Transition-state theory from the free reactants over each saddle, with Eckart's tunnelling. That is in series with their meeting, as hard spheres 5 Å across, and with the products' parting, by detailed balance with such a meeting (or for a single product, with its falling apart at kT/h). They're forward rates, in the limit of high pressure, with any complex in a steady state. An error of 10 kJ/mol changes one eightfold at 300 °C. The shared entropies' error can be tenfold too, and isn't in the spread."}, "known_errors": ["Against measurements on small molecules, ωB97M-V missed three of our five marks. Its reaction enthalpies are off by 7 kJ/mol on average (8%) in 27 cases with no transition metal, which passed, and by 20 (24%) in 14 with one, which missed. Its 16 rates of abstraction are off threefold on average, which passed. Its 12 other rates are off twentyfold, and their changes between like cases by 106%, which missed. The worst are its only two of transition metals: Ti(NMe2)4 with NH3 is ten million times too slow, for no known reason, and Fe(CO)4 with H2, which changes spin, 20,000 times too fast. Its 20 activation energies are off by 7 kJ/mol (42%), which missed. In that order CCSD(T), which lacks that Ti case, is off by 6%, 16%, elevenfold, eightfold and 21%. Four more cases have no calculated rate. Nearly all the rates are of silanes and germanes, and none is of Mo, W, Ru, Rh or Ir, nor of an exchange between centres, a silylation, an addition to an oxo or a transfer of O.", "In 47 random cases with a rate, most of them small, a separate search from other random starts gave one over ten times higher in 1 (2%), by 300,000 times, and over ten times lower in 2.", "DFT refines only the potential's lowest saddle for a stage, unless that fails. "], "molecules": {"Ru(chd)(CO)2": {"spin": "singlet", "charges_e": ["Ru +0.30"], "dipole_D": 2.56, "symmetry_number": 1}, "Si2H6": {"spin": "singlet", "reacting_bonds": ["Si–Si 2.33 Å, order 0.95"], "charges_e": ["Si +0.20"], "dipole_D": 0.0, "symmetry_number": 6}, "Ru(SiH3)2(chd)(CO)2": {"spin": "singlet", "reacting_bonds": ["Ru–Si 2.42 Å, order 0.78", "Ru–Si 2.43 Å, order 0.75"], "charges_e": ["Ru +0.24"], "dipole_D": 3.54, "symmetry_number": 1}}, "the_parted_bond_in_the_product": "Si–Si 4.69 Å, order 0.00", "reaction_enthalpy_at_298_K_kJ_mol": {"ωB97M-V": -158.2, "PW6B95-D3(BJ)": -142.8, "PBE0-D3(BJ)": -150.6, "r²SCAN-D4": -141.3, "range": "16.9 kJ/mol, 11% of their mean size", "signs": "agree"}, "of_which_zero_point_kJ_mol": 12.1, "reaction_entropy_at_298_K_J_mol_K": -184.5, "ωB97M-V_reaction_free_energy_at_1_bar_kJ_mol": {"100 °C": -89.1, "200 °C": -70.4, "300 °C": -51.9, "400 °C": -33.5}, "paths": [{"whole_spin": "singlet", "tries": 88, "path": "The lowest found. A lower one may exist.", "stages": [{"no_barrier": "On the potential the free reactants can fall together into the product with no barrier. ωB97X-D3(BJ) single points at 20 places on that approach, from +4 to -179 kJ/mol over those molecules in their lowest spins, show none over 4 kJ/mol, though one between two of them wouldn't show, and that functional and basis tend to bind more than ωB97M-V does."}], "lowest_complexes_found": [{"what": "the reactants' complex", "enthalpy_over_the_free_reactants_at_298_K_kJ_mol": {"ωB97M-V": -119.1, "PW6B95-D3(BJ)": -108.4, "PBE0-D3(BJ)": -120.3, "r²SCAN-D4": -112.4, "range": "11.9 kJ/mol, 10% of their mean size", "signs": "agree"}, "entropy_at_298_K_J_mol_K": -175.1, "parting": ["Si–Si 2.33 Å, order 0.93"], "forming": ["Ru–Si 2.43 Å, order 0.66", "Ru–Si 3.81 Å, order 0.03"], "other_bonds_between_the_two": ["Ru–H 1.65 Å, order 0.54"], "charge_on_the_first_reactants_atoms_e": 0.18}]}], "rates": {"no_saddle": "The methods enter only by the reaction's free energy, so their agreement says nothing of the rate's error.", "°C": [100, 200, 300, 400], "log10_rate_constant_cm3_per_molecule_and_s": {"hard spheres": [-9.5, -9.5, -9.4, -9.4]}, "ωB97M-V_log10_chance_per_collision": [0.0, 0.0, 0.0, 0.0], "ωB97M-V_limited_at_300_°C_by": "the reactants' meeting, so this is only a ceiling, and the need to line up can make the real rate far lower"}, "doubts": ["A single product has to lose its energy in collisions, so at a reactor's low pressure the rate can be far lower, or the product may fall apart in another way.", "Some of these results are doubtful; see the notes after them."], "notes_on_the_results": {"doubts": ["The product's values are for its lowest isomer, whose new ligands are 151° apart. The path may end in a higher isomer that has them side by side, and no way between the two was sought."]}, "run_times": ["search over shapes, conformers and spins, with the learned potential OrbMol-v2, 2 runs (8 to 19 atoms): 16 to 74 s each on 4 vCPUs (AMD EPYC, Intel Xeon).", "ωB97X-D3(BJ) relaxations and vibrations, and single points in four functionals, in PySCF (19 atoms): 1,998 s on 8 vCPUs (AMD EPYC).", "ωB97X-D3(BJ) relaxations and vibrations, and single points in four functionals, in PySCF (8 atoms): 60 s on 4 vCPUs (AMD EPYC).", "search over shapes, conformers and spins, with the learned potential OrbMol-v2 (27 atoms): 124 s on 16 vCPUs (Intel Xeon).", "ωB97X-D3(BJ) relaxations and vibrations, and single points in four functionals, in PySCF (27 atoms): 5,915 s on 16 vCPUs (Intel Xeon).", "search for a reaction's path, with the learned potential OrbMol-v2 (27 atoms): 713 s on 16 vCPUs (Intel Xeon).", "ωB97X-D3(BJ) single points along a path, in PySCF (27 atoms): 1,607 s on 16 vCPUs (AMD EPYC).", "ωB97X-D3(BJ) relaxation of a complex, its vibrations, and single points in four functionals, in PySCF (27 atoms): 4,224 s on 16 vCPUs (Intel Xeon)."]}